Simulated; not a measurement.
{"material": "I4₁md NbAs(101) on P-62m SrP(10-10)", "family": "metals on semiconductors and insulators", "design": {"substrate": "SrP", "film": "NbAs", "fit": 1}, "method": "One abrupt interface between two stoichiometric slabs in vacuum, at 0 K, with the film strained to the substrate. Indices are on the axes of each space group's standard setting. Each crystal was relaxed beforehand in r²SCAN+rVV10 in VASP. The learned potential PET-MAD ranked its faces and endings, and with D3 chose the arrangement, and but for magnetic metals and some other magnets set the film's thinning and inner displacements and each slab's far face, which DFT holds as they are. r²SCAN+rVV10 in our DFT code (PAW, 480 eV, dipole correction) relaxed up to 6 Å on each side of the interface, and the same atoms of each slab alone, for up to three pairs of endings. The values are those of the pair with the highest work of separation less the cost of its two cuts, which is the potential's less what the bare slabs gain in DFT. Band edges are those of the unstrained bulk crystals in HSE06, plus any spin–orbit shift from r²SCAN in VASP, lined up by the atoms' potentials in each slab's middle, and followed to the interface along any field there.", "check_against_measurements": {"summary": "The barriers were compared with published measurements on 249 pairs, whatever face was measured and with a pair's two barriers related by its measured gap, and were 0.45 eV off for electrons and 0.53 for holes (root mean square), with the largest misses on wide gaps. Their differences between two substrates under one metal beat predicting none, though for electrons only narrowly without the gaps of over 5 eV, but those between two metals on one substrate didn't: they were 0.44 eV off against 0.38, though 70% of those measured at 0.2 eV or more had the right sign. The works were compared with those of 62 pairs, mostly from liquid drops on ceramics or glass and then raised by 28% (the median by which the solid metals' calculated surface energies exceed their liquids' measured surface tensions), and were 0.76 J/m² too high on average, most of all on nitrides, SiC and diamond, and their differences were worse than predicting none (1.04 against 0.54 J/m²). The dipole is unchecked. Where two metals' barriers were calculated to differ by 0.65 eV or more, the measured difference was typically a third of that, so a ranking of metals is the calculation's, and may not hold in real contacts. The 25 electron barriers that were calculated at 0.6 eV or less, with 1.5 eV or more for holes, were 0.5 eV too low on average. About a fifth of the library was added after this comparison: most of its magnets, ordered alloys and semimetals, every crystal of over 24 atoms, and those with Pr, Nd or a noble gas. Eleven electron barriers with those metals, seven of them Cr's, were then 0.77 eV off, or 0.43 without Cr on BN, which was 2.2 eV too low. Three more were stopped unfinished.", "properties": {"electron barrier": {"bar": "missed, with an error in a change of substrate of 0.63 eV, against a bar of 0.40 and 1.31 for predicting no change", "least_change_taken_as_resolved": "0.65 eV"}, "hole barrier": {"bar": "missed, with an error in a change of substrate of 0.80 eV, against a bar of 0.40 and 1.71 for predicting no change", "least_change_taken_as_resolved": "0.8 eV"}}, "failed": {"a barrier's change between two metals on one substrate": "an error of 0.44 eV, against a bar of 0.40 and 0.38 for predicting no change", "work of separation": "an error in a change of 1.04 J/m², against a bar of 0.45 and 0.54 for predicting no change"}}, "known_limit": "Against measurements of liquid metals on crystals with a gap, this method's works of separation did worse than predicting no change. They are those of ideal, clean faces, and can be many times the measured ones, above all on diamond, SiC and nitrides.", "warnings": ["Nothing tests how far the two crystals would react in time, or whether this interface could be grown. Other faces, endings or oxygen contents can give very different values."], "caution": "Some of these results are doubtful; see the notes after them.", "substrate": {"formula": "SrP", "space_group": "P-62m", "lattice_lengths_A": [8.055, 8.055, 6.027], "face": "(10-10)", "cells_in_the_ending": 1, "outer_planes_before_relaxing": "SrP₂, Sr at 0.4 Å, Sr₂P₂ at 2.5 Å", "on_the_relaxed_bare_face": "each element's outermost atom lies at a depth of 0.0 Å for Sr and 0.2 Å for P", "hse06_gap_eV": 1.14, "r2scan_rvv10_gap_without_spin_orbit_coupling_eV": 0.73, "spin_orbit_coupling_included": true, "bare_ionisation_energy_eV": 3.23, "bare_electron_affinity_eV": 2.09}, "film": {"formula": "NbAs", "space_group": "I4_1md", "lattice_lengths_A": [3.454, 3.454, 11.718], "face": "(101)", "cells_in_the_ending": 1, "outer_planes_before_relaxing": "As, Nb at 0.6 Å, Nb at 1.4 Å, As at 2.5 Å", "on_the_relaxed_bare_face": "each element's outermost atom lies at a depth of 0.0 Å for As and 0.6 Å for Nb", "note": "The lattice lengths are the unstrained crystal's, and the bare levels the strained film's.", "bare_work_function_eV": 4.44}, "fit": "7 cells of NbAs(101) on 3 of SrP(10-10), with [1-3-1] along [1-210], in 145.6 Å² and 256 atoms; the film is strained by +0.9% and −2.3% in the plane and +0.6% along its normal", "values": {"electron_barrier_eV": 0.2, "hole_barrier_eV": 0.94, "work_of_separation_J_per_m2": 1.69, "shortest_distance_across_A": 2.34, "interface_dipole_eV": 2.15}, "standard_errors": {}, "definitions": {"electron_barrier_eV": "The substrate's conduction edge less the Fermi level.", "hole_barrier_eV": "The Fermi level less the substrate's valence edge.", "work_of_separation_J_per_m2": "The energy to part the interface into two relaxed slabs, with the film still strained.", "shortest_distance_across_A": "The shortest distance between an atom of the substrate and one of the film.", "interface_dipole_eV": "How far joining raises the film's levels against the substrate's, from where a common vacuum level puts them."}, "search": ["the learned potential PET-MAD, with D3's dispersion, relaxed 32 placings of 2 pairs of endings, and has a work of separation of 1.87 J/m² for this one", "SrP ends, before relaxing and in one cell of its face, in SrP₂, Sr at 0.4 Å, Sr₂P₂ at 2.5 Å", "NbAs ends, before relaxing and in one cell of its face, in As, Nb at 0.6 Å, Nb at 1.4 Å, As at 2.5 Å"], "other_endings": ["in the same DFT with NbAs ending in As, As at 0.8 Å, Nb at 1.4 Å, Nb at 2.2 Å, which ranks 0.31 J/m² behind: electron barrier 0.52 eV, hole barrier 0.61 eV, dipole +2.77 eV and work of separation 1.57 J/m², with a bare work function of 5.39 eV for NbAs and As–P nearest across (its joined cell's furthest atom, of Sr, moved 0.44 Å; less sure, for a field in a slab and states deep in a bare slab's gap)"], "bonding": "shortest distance across 2.34 Å (As–P, the film's atom first); contacts within 1.17 times their covalent radii and 0.7 Å of both atoms' shortest: As–P 0.7 per nm² at 2.34 Å, Nb–P 6.2 per nm² at 2.49–2.66 Å, As–Sr 6.2 per nm² at 2.91–3.37 Å, Nb–Sr 4.1 per nm² at 3.13–3.84 Å", "structure": {"cell_A": [[0.0, 8.055, 0.0], [-18.081, 0.0, 0.0], [0.0, 0.0, 53.76]], "symbols": "Sr P P Sr Sr Sr P P Sr P P Sr Sr P P Sr Sr Sr P P Sr P P Sr Sr P P Sr Sr Sr P P Sr P P Sr Sr P P Sr Sr Sr P P Sr P P Sr Sr P P Sr Sr Sr P P Sr P P Sr Sr P P Sr Sr Sr P P Sr P P Sr Sr P P Sr Sr Sr P P Sr P P Sr Sr P P Sr Sr Sr P P Sr P P Sr Sr P P Sr Sr Sr P P Sr P P Sr Sr P P Sr Sr Sr P P Sr P P Sr Sr P P Sr Sr Sr P P Sr P P Sr Sr P P Sr Sr Sr P P Sr P P Sr As Nb Nb As As Nb Nb As As Nb Nb As As Nb Nb As As Nb Nb As As Nb Nb As As Nb Nb As As Nb Nb As As Nb Nb As As Nb Nb As As Nb Nb As As Nb Nb As As Nb Nb As As Nb Nb As As Nb Nb As As Nb Nb As As Nb Nb As As Nb Nb As As Nb Nb As As Nb Nb As As Nb Nb As As Nb Nb As As Nb Nb As As Nb Nb As As Nb Nb As As Nb Nb As As Nb Nb As As Nb Nb As", "substrate_atoms": 144, "positions_from_the_learned_potential_A": [[-9.04, 5.83, 6.78], [-7.15, 8.03, 6.97], [-10.94, 8.03, 6.97], [-12.05, 2.64, 7.07], [-12.06, 6.46, 9.25], [-9.04, 1.12, 9.17], [-7.91, 4.02, 9.09], [-10.17, 4.03, 9.09], [-12.05, 2.8, 11.31], [-7.18, 0.0, 11.51], [-10.9, 0.0, 11.51], [-9.04, 5.48, 11.7], [-9.04, 1.45, 13.65], [-7.18, 4.03, 13.84], [-10.9, 4.03, 13.84], [-12.05, 6.83, 14.04], [-12.05, 2.45, 16.16], [-9.04, 5.15, 16.16], [-7.92, 8.05, 16.16], [-10.16, 8.05, 16.16], [-12.05, 6.83, 18.29], [-7.18, 4.03, 18.49], [-10.9, 4.03, 18.49], [-9.04, 1.45, 18.68], [-9.04, 5.48, 20.62], [-7.18, 8.05, 20.81], [-10.9, 8.05, 20.81], [-12.05, 2.8, 21.01], [-12.05, 6.48, 23.14], [-9.04, 1.12, 23.14], [-7.92, 4.03, 23.14], [-10.16, 4.03, 23.14], [-12.05, 2.8, 25.26], [-7.18, 0.0, 25.46], [-10.9, 0.0, 25.46], [-9.04, 5.48, 25.65], [-9.04, 1.45, 27.6], [-7.18, 4.03, 27.79], [-10.9, 4.03, 27.79], [-12.1, 6.82, 27.97], [-12.05, 2.43, 30.02], [-9.15, 5.25, 30.01], [-7.91, 8.05, 29.92], [-10.18, 0.01, 29.98], [-11.84, 7.13, 32.4], [-8.33, 4.24, 33.62], [-10.9, 4.29, 32.26], [-8.97, 1.78, 32.07], [-3.01, 5.83, 6.78], [-1.12, 8.03, 6.97], [-4.91, 8.03, 6.97], [-6.03, 2.64, 7.07], [-6.03, 6.46, 9.25], [-3.01, 1.12, 9.17], [-1.88, 4.02, 9.09], [-4.15, 4.03, 9.09], [-6.03, 2.8, 11.31], [-1.15, 0.0, 11.51], [-4.87, 0.0, 11.51], [-3.01, 5.48, 11.7], [-3.01, 1.45, 13.65], [-1.15, 4.03, 13.84], [-4.87, 4.03, 13.84], [-6.03, 6.83, 14.04], [-6.03, 2.45, 16.16], [-3.01, 5.15, 16.16], [-1.89, 8.05, 16.16], [-4.14, 8.05, 16.16], [-6.03, 6.83, 18.29], [-1.15, 4.03, 18.49], [-4.87, 4.03, 18.49], [-3.01, 1.45, 18.68], [-3.01, 5.48, 20.62], [-1.15, 8.05, 20.81], [-4.87, 8.05, 20.81], [-6.03, 2.8, 21.01], [-6.03, 6.48, 23.14], [-3.01, 1.12, 23.14], [-1.89, 4.03, 23.14], [-4.14, 4.03, 23.14], [-6.03, 2.8, 25.26], [-1.15, 0.0, 25.46], [-4.87, 0.0, 25.46], [-3.01, 5.48, 25.65], [-3.01, 1.45, 27.6], [-1.15, 4.03, 27.79], [-4.87, 4.03, 27.79], [-6.01, 6.8, 27.91], [-5.95, 2.4, 30.17], [-2.92, 5.18, 30.1], [-1.88, 7.99, 30.05], [-4.17, 7.98, 30.03], [-6.3, 6.78, 32.08], [-1.24, 4.05, 32.5], [-5.92, 1.8, 33.56], [-3.07, 1.16, 32.57], [-15.07, 5.83, 6.78], [-13.17, 8.03, 6.97], [-16.96, 8.03, 6.97], [-18.08, 2.64, 7.07], [-0.0, 6.46, 9.25], [-15.07, 1.12, 9.17], [-13.93, 4.02, 9.09], [-16.2, 4.03, 9.09], [0.0, 2.8, 11.31], [-13.21, 0.0, 11.51], [-16.93, 0.0, 11.51], [-15.07, 5.48, 11.7], [-15.07, 1.45, 13.65], [-13.21, 4.03, 13.84], [-16.93, 4.03, 13.84], [0.0, 6.83, 14.04], [0.0, 2.45, 16.16], [-15.07, 5.15, 16.16], [-13.95, 8.05, 16.16], [-16.19, 8.05, 16.16], [0.0, 6.83, 18.29], [-13.21, 4.03, 18.49], [-16.93, 4.03, 18.49], [-15.07, 1.45, 18.68], [-15.07, 5.48, 20.62], [-13.21, 8.05, 20.81], [-16.93, 8.05, 20.81], [0.0, 2.8, 21.01], [0.0, 6.48, 23.14], [-15.07, 1.12, 23.14], [-13.95, 4.03, 23.14], [-16.19, 4.03, 23.14], [0.0, 2.8, 25.26], [-13.21, 0.0, 25.46], [-16.93, 0.0, 25.46], [-15.07, 5.48, 25.65], [-15.07, 1.45, 27.6], [-13.21, 4.03, 27.79], [-16.93, 4.03, 27.79], [-18.05, 6.83, 27.96], [-0.03, 2.42, 30.13], [-15.11, 5.26, 30.11], [-13.91, 0.04, 30.13], [-16.18, 0.05, 30.13], [-18.02, 6.79, 32.26], [-13.14, 4.26, 32.1], [-17.07, 3.98, 32.55], [-14.98, 1.73, 32.51], [-5.75, 4.79, 46.98], [-4.46, 6.52, 45.69], [-7.37, 5.64, 45.02], [-4.77, 0.75, 44.45], [-5.22, 5.49, 43.54], [-3.73, 7.35, 42.47], [-6.78, 6.35, 41.64], [-4.12, 1.49, 41.06], [-4.58, 6.25, 40.24], [-3.1, 0.03, 39.15], [-6.14, 7.08, 38.31], [-6.06, 4.53, 37.7], [-3.91, 6.96, 36.92], [-7.59, 5.35, 35.71], [-5.56, 7.85, 35.13], [-5.24, 5.29, 34.39], [-16.08, 5.94, 46.98], [-14.8, 7.67, 45.69], [-17.7, 6.79, 45.02], [-15.1, 1.9, 44.45], [-15.55, 6.64, 43.54], [-14.06, 0.45, 42.47], [-17.11, 7.5, 41.64], [-14.45, 2.64, 41.06], [-14.91, 7.4, 40.24], [-13.42, 1.2, 39.17], [-16.48, 0.22, 38.31], [-16.39, 5.7, 37.75], [-14.25, 0.08, 37.06], [-17.92, 6.64, 35.86], [-15.93, 0.78, 35.33], [-15.74, 6.48, 34.34], [-3.16, 2.49, 46.98], [-1.88, 4.21, 45.69], [-4.79, 3.34, 45.02], [-2.18, 6.5, 44.45], [-2.64, 3.19, 43.54], [-1.15, 5.05, 42.47], [-4.19, 4.05, 41.64], [-1.54, 7.24, 41.06], [-2.0, 3.95, 40.24], [-0.51, 5.79, 39.14], [-3.54, 4.79, 38.31], [-3.51, 2.23, 37.75], [-1.3, 4.73, 36.89], [-5.1, 3.01, 35.75], [-2.76, 5.63, 34.96], [-2.79, 3.09, 34.81], [-13.49, 3.64, 46.98], [-12.21, 5.36, 45.69], [-15.12, 4.49, 45.02], [-12.52, 7.65, 44.45], [-12.97, 4.34, 43.54], [-11.48, 6.2, 42.47], [-14.52, 5.2, 41.64], [-11.87, 0.34, 41.06], [-12.33, 5.1, 40.24], [-10.84, 6.91, 39.12], [-13.88, 5.91, 38.31], [-13.84, 3.35, 37.69], [-11.64, 5.73, 36.9], [-15.46, 4.24, 35.79], [-13.37, 6.68, 35.26], [-13.24, 4.1, 34.44], [-0.58, 0.19, 46.98], [-17.38, 1.91, 45.69], [-2.21, 1.04, 45.02], [-17.68, 4.2, 44.45], [-0.05, 0.89, 43.54], [-16.65, 2.75, 42.47], [-1.61, 1.75, 41.64], [-17.04, 4.94, 41.06], [-17.5, 1.64, 40.24], [-16.01, 3.5, 39.13], [-1.0, 2.51, 38.34], [-0.92, 8.01, 37.79], [-16.94, 2.47, 36.94], [-2.44, 0.76, 35.86], [-0.25, 3.4, 34.78], [-0.32, 0.79, 34.36], [-10.91, 1.34, 46.98], [-9.63, 3.06, 45.69], [-12.54, 2.19, 45.02], [-9.93, 5.35, 44.45], [-10.38, 2.04, 43.54], [-8.9, 3.9, 42.47], [-11.94, 2.9, 41.64], [-9.29, 6.09, 41.06], [-9.75, 2.8, 40.24], [-8.26, 4.63, 39.12], [-11.32, 3.6, 38.32], [-11.25, 1.05, 37.72], [-9.11, 3.54, 36.9], [-12.87, 1.82, 35.78], [-10.59, 4.3, 34.84], [-10.73, 1.65, 34.41], [-8.33, 7.09, 46.98], [-7.05, 0.76, 45.69], [-9.96, 7.94, 45.02], [-7.35, 3.05, 44.45], [-7.8, 7.79, 43.54], [-6.32, 1.6, 42.47], [-9.36, 0.6, 41.64], [-6.7, 3.79, 41.06], [-7.17, 0.49, 40.24], [-5.69, 2.34, 39.14], [-8.75, 1.33, 38.32], [-8.65, 6.82, 37.7], [-6.56, 1.23, 36.97], [-10.27, 7.61, 35.82], [-8.06, 2.08, 35.03], [-8.16, 7.57, 34.34]], "relaxed_positions_A": [[-9.04, 5.83, 6.78], [-7.15, 8.03, 6.97], [-10.94, 8.03, 6.97], [-12.05, 2.64, 7.07], [-12.06, 6.46, 9.25], [-9.04, 1.12, 9.17], [-7.91, 4.02, 9.09], [-10.17, 4.03, 9.09], [-12.05, 2.8, 11.31], [-7.18, 0.0, 11.51], [-10.9, 0.0, 11.51], [-9.04, 5.48, 11.7], [-9.04, 1.45, 13.65], [-7.18, 4.03, 13.84], [-10.9, 4.03, 13.84], [-12.05, 6.83, 14.04], [-12.05, 2.45, 16.16], [-9.04, 5.15, 16.16], [-7.92, 8.05, 16.16], [-10.16, 8.05, 16.16], [-12.05, 6.83, 18.29], [-7.18, 4.03, 18.49], [-10.9, 4.03, 18.49], [-9.04, 1.45, 18.68], [-9.04, 5.48, 20.62], [-7.18, 8.05, 20.81], [-10.9, 8.05, 20.81], [-12.05, 2.8, 21.01], [-12.05, 6.48, 23.14], [-9.04, 1.12, 23.14], [-7.92, 4.03, 23.14], [-10.16, 4.03, 23.14], [-12.05, 2.8, 25.26], [-7.18, 0.0, 25.46], [-10.9, 0.0, 25.46], [-9.04, 5.48, 25.65], [-9.04, 1.45, 27.6], [-7.18, 4.03, 27.79], [-10.9, 4.03, 27.79], [-12.1, 6.83, 27.98], [-12.06, 2.45, 30.05], [-9.16, 5.25, 30.0], [-7.92, 8.06, 29.92], [-10.16, 0.04, 29.98], [-11.84, 7.15, 32.41], [-8.33, 4.26, 33.66], [-10.9, 4.3, 32.27], [-8.96, 1.77, 32.1], [-3.01, 5.83, 6.78], [-1.12, 8.03, 6.97], [-4.91, 8.03, 6.97], [-6.03, 2.64, 7.07], [-6.03, 6.46, 9.25], [-3.01, 1.12, 9.17], [-1.88, 4.02, 9.09], [-4.15, 4.03, 9.09], [-6.03, 2.8, 11.31], [-1.15, 0.0, 11.51], [-4.87, 0.0, 11.51], [-3.01, 5.48, 11.7], [-3.01, 1.45, 13.65], [-1.15, 4.03, 13.84], [-4.87, 4.03, 13.84], [-6.03, 6.83, 14.04], [-6.03, 2.45, 16.16], [-3.01, 5.15, 16.16], [-1.89, 8.05, 16.16], [-4.14, 8.05, 16.16], [-6.03, 6.83, 18.29], [-1.15, 4.03, 18.49], [-4.87, 4.03, 18.49], [-3.01, 1.45, 18.68], [-3.01, 5.48, 20.62], [-1.15, 8.05, 20.81], [-4.87, 8.05, 20.81], [-6.03, 2.8, 21.01], [-6.03, 6.48, 23.14], [-3.01, 1.12, 23.14], [-1.89, 4.03, 23.14], [-4.14, 4.03, 23.14], [-6.03, 2.8, 25.26], [-1.15, 0.0, 25.46], [-4.87, 0.0, 25.46], [-3.01, 5.48, 25.65], [-3.01, 1.45, 27.6], [-1.15, 4.03, 27.79], [-4.87, 4.03, 27.79], [-6.02, 6.8, 27.92], [-5.94, 2.38, 30.18], [-2.91, 5.15, 30.1], [-1.9, 7.97, 30.04], [-4.16, 7.94, 30.02], [-6.32, 6.77, 32.09], [-1.21, 4.02, 32.51], [-5.91, 1.8, 33.61], [-3.1, 1.09, 32.57], [-15.07, 5.83, 6.78], [-13.17, 8.03, 6.97], [-16.96, 8.03, 6.97], [-18.08, 2.64, 7.07], [-0.0, 6.46, 9.25], [-15.07, 1.12, 9.17], [-13.93, 4.02, 9.09], [-16.2, 4.03, 9.09], [0.0, 2.8, 11.31], [-13.21, 0.0, 11.51], [-16.93, 0.0, 11.51], [-15.07, 5.48, 11.7], [-15.07, 1.45, 13.65], [-13.21, 4.03, 13.84], [-16.93, 4.03, 13.84], [0.0, 6.83, 14.04], [0.0, 2.45, 16.16], [-15.07, 5.15, 16.16], [-13.95, 8.05, 16.16], [-16.19, 8.05, 16.16], [0.0, 6.83, 18.29], [-13.21, 4.03, 18.49], [-16.93, 4.03, 18.49], [-15.07, 1.45, 18.68], [-15.07, 5.48, 20.62], [-13.21, 8.05, 20.81], [-16.93, 8.05, 20.81], [0.0, 2.8, 21.01], [0.0, 6.48, 23.14], [-15.07, 1.12, 23.14], [-13.95, 4.03, 23.14], [-16.19, 4.03, 23.14], [0.0, 2.8, 25.26], [-13.21, 0.0, 25.46], [-16.93, 0.0, 25.46], [-15.07, 5.48, 25.65], [-15.07, 1.45, 27.6], [-13.21, 4.03, 27.79], [-16.93, 4.03, 27.79], [-18.05, 6.83, 27.97], [-0.04, 2.39, 30.14], [-15.12, 5.25, 30.17], [-13.92, 0.06, 30.13], [-16.17, 0.05, 30.12], [-18.03, 6.77, 32.27], [-13.15, 4.25, 32.15], [-17.02, 3.96, 32.46], [-14.94, 1.77, 32.51], [-5.73, 4.8, 47.03], [-4.45, 6.53, 45.74], [-7.36, 5.65, 45.06], [-4.75, 0.76, 44.49], [-5.21, 5.5, 43.59], [-3.72, 7.36, 42.51], [-6.76, 6.36, 41.69], [-4.11, 1.5, 41.1], [-4.57, 6.26, 40.29], [-3.1, 0.05, 39.19], [-6.12, 7.1, 38.35], [-6.05, 4.54, 37.75], [-3.9, 7.01, 36.97], [-7.6, 5.36, 35.77], [-5.56, 7.83, 35.18], [-5.29, 5.3, 34.45], [-16.06, 5.96, 47.03], [-14.78, 7.68, 45.74], [-17.69, 6.8, 45.06], [-15.09, 1.91, 44.49], [-15.54, 6.65, 43.59], [-14.05, 0.46, 42.51], [-17.09, 7.51, 41.69], [-14.44, 2.65, 41.1], [-14.9, 7.41, 40.29], [-13.42, 1.2, 39.2], [-16.48, 0.21, 38.36], [-16.38, 5.69, 37.81], [-14.24, 0.07, 37.05], [-17.93, 6.62, 35.93], [-15.92, 0.72, 35.31], [-15.81, 6.39, 34.35], [-3.15, 2.5, 47.03], [-1.87, 4.23, 45.74], [-4.78, 3.35, 45.06], [-2.17, 6.51, 44.49], [-2.62, 3.2, 43.59], [-1.14, 5.06, 42.51], [-4.18, 4.06, 41.69], [-1.52, 7.26, 41.1], [-1.99, 3.96, 40.29], [-0.51, 5.79, 39.18], [-3.52, 4.81, 38.34], [-3.49, 2.25, 37.79], [-1.28, 4.7, 36.91], [-5.06, 3.04, 35.82], [-2.84, 5.61, 35.08], [-2.78, 3.08, 34.67], [-13.48, 3.65, 47.03], [-12.2, 5.38, 45.74], [-15.11, 4.5, 45.06], [-12.5, 7.66, 44.49], [-12.95, 4.35, 43.59], [-11.47, 6.21, 42.51], [-14.51, 5.21, 41.69], [-11.86, 0.35, 41.1], [-12.32, 5.11, 40.29], [-10.84, 6.92, 39.15], [-13.86, 5.91, 38.36], [-13.82, 3.36, 37.75], [-11.66, 5.76, 36.91], [-15.42, 4.25, 35.86], [-13.42, 6.59, 35.26], [-13.22, 4.06, 34.48], [-0.57, 0.2, 47.03], [-17.37, 1.92, 45.74], [-2.19, 1.05, 45.06], [-17.67, 4.21, 44.49], [-0.04, 0.9, 43.59], [-16.63, 2.76, 42.51], [-1.6, 1.76, 41.69], [-17.02, 4.95, 41.1], [-17.48, 1.66, 40.29], [-16.01, 3.49, 39.17], [-0.97, 2.52, 38.37], [-0.91, 8.02, 37.82], [-16.9, 2.44, 36.93], [-2.43, 0.79, 35.9], [-0.16, 3.42, 34.76], [-0.32, 0.76, 34.39], [-10.9, 1.35, 47.03], [-9.62, 3.07, 45.74], [-12.53, 2.2, 45.06], [-9.92, 5.36, 44.49], [-10.37, 2.05, 43.59], [-8.89, 3.91, 42.51], [-11.93, 2.91, 41.69], [-9.27, 6.11, 41.1], [-9.74, 2.81, 40.29], [-8.25, 4.64, 39.16], [-11.3, 3.62, 38.36], [-11.25, 1.07, 37.76], [-9.13, 3.55, 36.92], [-12.87, 1.84, 35.83], [-10.58, 4.32, 34.85], [-10.78, 1.61, 34.38], [-8.32, 7.11, 47.03], [-7.03, 0.77, 45.74], [-9.94, 7.95, 45.06], [-7.34, 3.06, 44.49], [-7.79, 7.8, 43.59], [-6.3, 1.61, 42.51], [-9.35, 0.61, 41.69], [-6.69, 3.8, 41.1], [-7.15, 0.51, 40.29], [-5.68, 2.35, 39.18], [-8.74, 1.34, 38.35], [-8.64, 6.82, 37.75], [-6.54, 1.26, 37.0], [-10.26, 7.63, 35.87], [-8.04, 2.07, 35.08], [-8.15, 7.58, 34.37]], "largest_force_eV_per_A": 0.066}, "notes_on_the_results": {"warnings": ["Alone, the slab of SrP has states deep in its gap, as a face that isn't fully reconstructed does. Its bare levels, the dipole and the work may therefore be far from a real surface's, and so may the line-up where the crystals hardly bond.", "The joined cell has rearranged, moving an atom of P in SrP by 2.7 Å, and another search could end elsewhere.", "The crystals have begun to react or mix, and the values include that. These atoms have lost at least half of their shortest bonds to their own crystal, and are bonded to the other: 1 P of SrP (from P to Nb)."]}, "run_times": ["structure search with the learned potential PET-MAD and D3 (256 atoms): 742 s on 16 vCPUs (AMD EPYC).", "r²SCAN+rVV10 potentials and edges of a bulk crystal in our DFT code (12 atoms): 7 s on 16 vCPUs (AMD EPYC).", "HSE06 band edges of a bulk crystal in our DFT code (12 atoms): 15 s on 16 vCPUs (AMD EPYC).", "r²SCAN+rVV10 relaxation of a slab in our DFT code, 5 runs (112 to 256 atoms): 255 to 4,591 s each on 16 vCPUs (Intel Xeon).", "r²SCAN+rVV10 single point of a slab in our DFT code, 2 runs (256 atoms): 465 to 1,013 s each on 60 vCPUs (AMD EPYC, Intel Xeon).", "r²SCAN+rVV10 single point of a slab in our DFT code, 3 runs (112 to 144 atoms): 192 to 218 s each on 16 vCPUs (Intel Xeon)."]}